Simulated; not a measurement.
{"property": "energy of slip along a plane", "host": "RhAl", "host_structure": "B2", "slip": "slip by 1/2[1 -1 1] on (1 1 0)", "condition": "+3% of normal strain", "series": ["The slip by 1/2[1 -1 1] on (1 1 0) in B2 RhAl, by normal strain"], "definition": "It's the generalised stacking-fault energy: the excess over the perfect crystal, for each unit of area, as the crystal above a plane slips on that below. Its highest value is the unstable fault energy, and isn't a dislocation's Peierls barrier. On the straight path the atoms and the cell relax only along the normal. No atom relaxes along the vector, and the plane keeps its smallest cell, so a lower route may exist. The strain lies along the normal, with the plane's lattice held. Every functional's energy is at r²SCAN's constant normal stress, and counts the work done against that, which is most of the strain's effect, so their agreement on it says little.", "method": "r²SCAN, with plane waves and PAW, in a leaning periodic cell of 20 atoms with no vacuum, and one slip plane in its 22 Å. The learned potential PET-MAD mapped 99 shifts, up to 0.9 Å to either side of the straight path, in the unstrained neutral crystal. It found no route over 4% lower, and r²SCAN's top fell by under 2% when it was shaken and freed sideways. The plane waves faded out smoothly about a cutoff of 450 eV, with Gaussian smearing of 0.2 eV, and energies are taken to zero width. It was relaxed on 11×8×2 (generalised) k-points, and its energy is on 19×13×2 (generalised). The DFT code's search for lower electronic states ran on each final structure, and included magnetic ones. PBEsol, RPBE and LDA repeated the highest points and the end as single points on r²SCAN's structures, at 360, 360 and 360 eV. The structures were scaled by 0.998 for PBEsol, 1.014 for RPBE and 0.990 for LDA, which brings the pure host to that functional's own volume. There is no spin–orbit coupling, and no vibration or temperature. Neighbours are listed out to 3.15 Å, or to 1.22 times the nearest one's distance if that is more.", "known_errors": "The energy of slip hasn't been checked against measurements. Cells half as long again moved six curves' tops by 0.3% on average. A search on a wider grid, with about four times the points, found no lower unbroken path for any of 20 curves drawn at random. The effect of strain or of carriers hasn't been checked against measurements.", "geometry_r2SCAN": {"vector_in_the_printed_cells_ang": [-1.489, -2.106, 0.0], "its_length_ang": 2.58, "gap_between_the_atomic_planes_ang": 2.169}, "straight_path": {"highest_energy_mJ_per_m2": {"r2SCAN": 979, "PBEsol": 941, "RPBE": 774, "LDA": 987}, "agreement": "The methods agree on the sign. They span 213, or 23% of their mean size.", "its_share_of_the_vector": 1.0, "remark": "The energy rises to the end, so no barrier holds the fault there.", "steepest_slope_r2SCAN_GPa": 9.91, "curve_r2SCAN": {"share_of_the_vector": [0.1, 0.2, 0.3, 0.4, 0.5, 0.6, 0.7, 0.8, 0.9, 1.0], "energy_mJ_per_m2": [127, 374, 587, 740, 834, 889, 926, 954, 973, 979], "restoring_stress_GPa": [8.55, 9.62, 7.45, 4.88, 2.83, 1.68, 1.17, 0.86, 0.46, 0.0], "expansion_along_the_normal_ang": [0.03, 0.1, 0.18, 0.24, 0.29, 0.32, 0.34, 0.36, 0.37, 0.38], "shortest_distance_across_the_plane_ang": ["Al–Rh 2.59", "Rh–Al 2.61", "Rh–Al 2.66", "Al–Rh 2.72", "Al–Al 2.73", "Al–Al 2.73", "Al–Al 2.75", "Al–Al 2.79", "Al–Al 2.85", "Al–Al 2.92"]}, "at_the_highest_point_r2SCAN": {"on_the_coarser_mesh_mJ_per_m2": 983, "nearest_inequivalent_atoms": [{"element": "Rh", "height_ang": -1.36, "neighbours_ang": "2 Al at 2.549, 4 Al at 2.581, 2 Rh at 2.979, 2 Rh at 3.026, 2 Rh at 3.044", "bader_charge_e": -1.98}, {"element": "Al", "height_ang": -1.29, "neighbours_ang": "4 Rh at 2.581, 2 Rh at 2.693, 2 Al at 2.921, 2 Al at 2.979, 2 Al at 3.002", "bader_charge_e": 1.73}, {"element": "Al", "height_ang": 1.22, "neighbours_ang": "4 Rh at 2.581, 2 Rh at 2.693, 2 Al at 2.921, 2 Al at 2.979, 2 Al at 3.002", "bader_charge_e": 1.73}, {"element": "Rh", "height_ang": 1.29, "neighbours_ang": "2 Al at 2.549, 4 Al at 2.581, 2 Rh at 2.979, 2 Rh at 3.026, 2 Rh at 3.044", "bader_charge_e": -1.98}, {"element": "Al", "height_ang": 3.36, "neighbours_ang": "2 Rh at 2.549, 4 Rh at 2.582, 2 Rh at 2.688, 2 Al at 2.979, 2 Al at 3.002, 2 Al at 3.056", "bader_charge_e": 2.11}, {"element": "Rh", "height_ang": 3.46, "neighbours_ang": "6 Al at 2.582, 2 Al at 2.693, 2 Rh at 2.979, 2 Rh at 2.997, 2 Rh at 3.026", "bader_charge_e": -1.99}], "cell_ang": [[2.979, 0.0, 0.0], [0.0, 4.213, 0.0], [-1.489, -2.106, 22.071]], "atoms_ang": ["Rh 0.000 2.106 0.893", "Al 1.489 0.000 0.897", "Rh 0.000 0.000 3.052", "Al 1.489 2.106 3.074", "Rh 0.000 2.106 5.214", "Al 1.489 0.000 5.237", "Rh 0.000 0.000 7.347", "Al 1.489 2.106 7.452", "Rh 0.000 2.106 9.520", "Al 1.489 0.000 9.591", "Rh 1.489 2.106 12.175", "Al 0.000 0.000 12.104", "Rh 1.489 0.000 14.348", "Al 0.000 2.106 14.243", "Rh 1.489 2.106 16.480", "Al 0.000 0.000 16.457", "Rh 1.489 0.000 18.643", "Al 0.000 2.106 18.621", "Rh 1.489 2.106 20.801", "Al 0.000 0.000 20.798"]}}, "energy_at_the_straight_path's_end_mJ_per_m2": {"r2SCAN": 979, "PBEsol": 941, "RPBE": 774, "LDA": 987}, "perfect_crystal_r2SCAN": {"space_group": "Pm-3m (221)", "unstrained_cell_to_which_the_indices_refer": {"a_ang": 2.979, "b_ang": 2.979, "c_ang": 2.979, "alpha": 90.0, "beta": 90.0, "gamma": 90.0}, "bulk_modulus_at_fixed_shape_and_sites_GPa": 213, "stress_xx_yy_zz_GPa_tension_positive": [3.8, 3.4, 9.9], "atoms": [{"element": "Rh", "neighbours_ang": "4 Al at 2.580, 4 Al at 2.631, 2 Rh at 2.979, 4 Rh at 3.024", "bader_charge_e": -2.09}, {"element": "Al", "neighbours_ang": "4 Rh at 2.580, 4 Rh at 2.631, 2 Al at 2.979, 4 Al at 3.024", "bader_charge_e": 2.09}]}, "run_times": ["r²SCAN relaxation of the perfect crystal, in the DFT code (2 atoms): 13 s on 8 vCPUs (AMD EPYC).", "a search of paths of slip on the learned potential PET-MAD (12 atoms): 23 s on 16 vCPUs (AMD EPYC).", "r²SCAN single points of the perfect crystal, in the DFT code (20 atoms): 113 s on 8 vCPUs (AMD EPYC).", "r²SCAN relaxations and single points along a slip, in the DFT code, 2 runs (20 atoms): 317 to 2,367 s each on 16 vCPUs (AMD EPYC 9755, Intel Xeon).", "PBEsol search for the perfect crystal's volume, in the DFT code (2 atoms): 5 s on 8 vCPUs (AMD EPYC).", "PBEsol single points on r²SCAN's structures, in the DFT code (20 atoms): 264 s on 16 vCPUs (Intel Xeon).", "RPBE search for the perfect crystal's volume, in the DFT code (2 atoms): 7 s on 8 vCPUs (AMD EPYC).", "RPBE single points on r²SCAN's structures, in the DFT code (20 atoms): 158 s on 16 vCPUs (Intel Xeon).", "LDA search for the perfect crystal's volume, in the DFT code (2 atoms): 5 s on 8 vCPUs (AMD EPYC).", "LDA single points on r²SCAN's structures, in the DFT code (20 atoms): 99 s on 16 vCPUs (AMD EPYC)."]}